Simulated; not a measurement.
{"material": "Pm-3m LaMg(110) on P6₃mc InN(11-20)", "family": "metals on semiconductors and insulators", "design": {"substrate": "InN", "film": "LaMg", "fit": 1}, "method": "One abrupt interface between two stoichiometric slabs in vacuum, at 0 K, with the film strained to the substrate. The bulk runs that line the slabs up are on that build too, but HSE06's edges are from an earlier one, and keep the places that they have there against the middle of r²SCAN+rVV10's gap. Indices are on the axes of each space group's standard setting. Each crystal was relaxed beforehand in r²SCAN+rVV10 in VASP. The learned potential PET-MAD ranked its faces and endings, and with D3 chose the arrangement, and but for magnetic metals and some other magnets set the film's thinning and inner displacements and each slab's far face, which DFT holds as they are. On earlier builds of our DFT code (PAW, 480 eV, dipole correction), r²SCAN+rVV10 first relaxed up to 6 Å on each side of the interface, and the same atoms of each slab alone, for up to three pairs of endings. The values are those of the pair with the highest work of separation less the cost of its two cuts, which is the potential's less what the bare slabs gain in DFT. Band edges are those of the unstrained bulk crystals in HSE06, plus any spin–orbit shift, lined up by the atoms' potentials in each slab's middle, and followed to the interface along any field there. The spin–orbit shifts of InN are HSE06's own, on that build. They're how far the whole zone's edges move, against the mean potential, when the coupling is turned on.", "check_against_measurements": {"summary": "The barriers were compared with published measurements on 249 pairs, whatever face was measured and with a pair's two barriers related by its measured gap, and were 0.45 eV off for electrons and 0.53 for holes (root mean square), with the largest misses on wide gaps. Their differences between two substrates under one metal beat predicting none, though for electrons only narrowly without the gaps of over 5 eV, but those between two metals on one substrate didn't: they were 0.44 eV off against 0.38, though 70% of those measured at 0.2 eV or more had the right sign. The works were compared with those of 62 pairs, mostly from liquid drops on ceramics or glass and then raised by 28% (the median by which the solid metals' calculated surface energies exceed their liquids' measured surface tensions), and were 0.76 J/m² too high on average, most of all on nitrides, SiC and diamond, and their differences were worse than predicting none (1.04 against 0.54 J/m²). The dipole is unchecked. Where two metals' barriers were calculated to differ by 0.65 eV or more, the measured difference was typically a third of that, so a ranking of metals is the calculation's, and may not hold in real contacts. The 25 electron barriers that were calculated at 0.6 eV or less, with 1.5 eV or more for holes, were 0.5 eV too low on average. About a fifth of the library was added after this comparison: most of its magnets, ordered alloys and semimetals, every crystal of over 24 atoms, and those with Pr, Nd or a noble gas. Eleven electron barriers with those metals, seven of them Cr's, were then 0.77 eV off, or 0.43 without Cr on BN, which was 2.2 eV too low. Three more were stopped unfinished.", "properties": {"electron barrier": {"bar": "missed, with an error in a change of substrate of 0.63 eV, against a bar of 0.40 and 1.31 for predicting no change", "least_change_taken_as_resolved": "0.65 eV"}, "hole barrier": {"bar": "missed, with an error in a change of substrate of 0.80 eV, against a bar of 0.40 and 1.71 for predicting no change", "least_change_taken_as_resolved": "0.8 eV"}}, "failed": {"a barrier's change between two metals on one substrate": "an error of 0.44 eV, against a bar of 0.40 and 0.38 for predicting no change", "work of separation": "an error in a change of 1.04 J/m², against a bar of 0.45 and 0.54 for predicting no change"}}, "known_limit": "Against measurements of liquid metals on crystals with a gap, this method's works of separation did worse than predicting no change. They are those of ideal, clean faces, and can be many times the measured ones, above all on diamond, SiC and nitrides.", "warnings": ["Nothing tests how far the two crystals would react in time, or whether this interface could be grown. Other faces, endings or oxygen contents can give very different values."], "caution": "Some of these results are doubtful; see the notes after them.", "substrate": {"formula": "InN", "space_group": "P6_3mc", "lattice_lengths_A": [3.54, 3.54, 5.723], "face": "(11-20)", "cells_in_the_ending": 1, "outer_planes_before_relaxing": "In₂N₂, In₂N₂ at 1.8 Å", "on_the_relaxed_bare_face": "each element's outermost atom lies at a depth of 0.0 Å for N and 0.2 Å for In", "hse06_gap_eV": 0.68, "r2scan_rvv10_gap_without_spin_orbit_coupling_eV": 0.05, "spin_orbit_coupling_included": true, "bare_ionisation_energy_eV": 5.94, "bare_electron_affinity_eV": 5.26}, "film": {"formula": "LaMg", "space_group": "Pm-3m", "lattice_lengths_A": [3.963, 3.963, 3.963], "face": "(110)", "cells_in_the_ending": 1, "outer_planes_before_relaxing": "LaMg, LaMg at 2.8 Å", "on_the_relaxed_bare_face": "each element's outermost atom lies at a depth of 0.0 Å for Mg and 0.2 Å for La", "note": "The lattice lengths are the unstrained crystal's, and the bare levels the strained film's.", "bare_work_function_eV": 3.34}, "fit": "3 cells of LaMg(110) on 2 of InN(11-20), with [1-10] along [0001], in 70.2 Å² and 134 atoms; the film is strained by +3.1% and +2.1% in the plane and −1.5% along its normal", "values": {"electron_barrier_eV": -0.8, "hole_barrier_eV": 1.48, "work_of_separation_J_per_m2": 2.42, "shortest_distance_across_A": 2.11, "interface_dipole_eV": -1.12}, "standard_errors": {"electron_barrier_eV": 0.8, "hole_barrier_eV": 0.8, "interface_dipole_eV": 0.8}, "definitions": {"electron_barrier_eV": "The substrate's conduction edge less the Fermi level.", "hole_barrier_eV": "The Fermi level less the substrate's valence edge.", "work_of_separation_J_per_m2": "The energy to part the interface into two relaxed slabs, with the film still strained.", "shortest_distance_across_A": "The shortest distance between an atom of the substrate and one of the film.", "interface_dipole_eV": "How far joining raises the film's levels against the substrate's, from where a common vacuum level puts them.", "standard_errors": "Rough allowances for tied endings, a field in a slab, charge in r²SCAN's bands or a semimetal's gap on the k-mesh. They aren't statistical, and leave out the method's own error."}, "search": ["the learned potential PET-MAD, with D3's dispersion, relaxed 32 placings, and has a work of separation of 2.29 J/m² for this one", "InN ends, before relaxing and in one cell of its face, in In₂N₂, In₂N₂ at 1.8 Å", "LaMg ends, before relaxing and in one cell of its face, in LaMg, LaMg at 2.8 Å"], "other_endings": [], "bonding": "shortest distance across 2.11 Å (Mg–N, the film's atom first); contacts within 1.17 times their covalent radii and 0.7 Å of both atoms' shortest: Mg–N 4.3 per nm² at 2.11–2.41 Å, La–N 5.7 per nm² at 2.22–2.83 Å, Mg–In 1.4 per nm² at 2.69 Å, La–In 4.3 per nm² at 2.93–3.28 Å", "structure": {"cell_A": [[5.723, 0.0, 0.0], [0.0, 12.264, 0.0], [0.0, 0.0, 48.0]], "symbols": "In In N N In In N N In In N N In In N N In In N N In In N N In In N N In In N N In In N N In In N N In In N N In In N N In In N N In In N N In In N N In In N N In In N N In In N N In In N N In In N N In In N N In In N N In In N N In In N N In In N N In In N N La Mg La Mg La Mg La Mg La Mg La Mg La Mg La Mg La Mg La Mg La Mg La Mg La Mg La Mg La Mg", "substrate_atoms": 104, "positions_from_the_learned_potential_A": [[5.6, 3.88, 7.18], [2.74, 2.25, 7.18], [3.57, 4.13, 6.93], [0.71, 2.0, 6.93], [0.01, 0.99, 8.68], [2.87, 5.14, 8.68], [3.57, 1.03, 8.73], [0.71, 5.1, 8.73], [0.0, 4.08, 10.52], [2.87, 2.05, 10.52], [3.56, 4.1, 10.48], [0.7, 2.03, 10.48], [0.01, 1.02, 12.26], [2.87, 5.11, 12.26], [3.57, 1.02, 12.26], [0.7, 5.11, 12.26], [0.01, 4.09, 14.03], [2.87, 2.04, 14.03], [3.57, 4.09, 14.03], [0.7, 2.04, 14.03], [0.01, 1.02, 15.8], [2.87, 5.11, 15.8], [3.57, 1.02, 15.8], [0.7, 5.11, 15.8], [0.01, 4.09, 17.57], [2.87, 2.04, 17.57], [3.57, 4.09, 17.57], [0.7, 2.04, 17.57], [0.01, 1.02, 19.34], [2.87, 5.11, 19.34], [3.57, 1.02, 19.34], [0.7, 5.11, 19.34], [0.01, 4.09, 21.11], [2.87, 2.04, 21.11], [3.57, 4.09, 21.11], [0.7, 2.04, 21.11], [0.01, 1.02, 22.88], [2.87, 5.11, 22.88], [3.57, 1.02, 22.88], [0.7, 5.11, 22.88], [5.72, 4.02, 24.57], [2.87, 2.02, 24.65], [3.57, 4.06, 24.66], [0.7, 1.99, 24.73], [0.02, 1.07, 26.53], [2.91, 5.11, 26.4], [3.55, 1.04, 26.49], [0.74, 5.07, 26.27], [0.12, 4.38, 28.17], [2.84, 2.17, 28.2], [3.56, 4.24, 28.32], [0.46, 1.93, 28.64], [5.6, 10.01, 7.18], [2.74, 8.38, 7.18], [3.57, 10.26, 6.93], [0.71, 8.13, 6.93], [0.01, 7.13, 8.68], [2.87, 11.27, 8.68], [3.57, 7.16, 8.73], [0.71, 11.23, 8.73], [0.0, 10.21, 10.52], [2.87, 8.19, 10.52], [3.56, 10.23, 10.48], [0.7, 8.16, 10.48], [0.01, 7.15, 12.26], [2.87, 11.24, 12.26], [3.57, 7.15, 12.26], [0.7, 11.24, 12.26], [0.01, 10.22, 14.03], [2.87, 8.18, 14.03], [3.57, 10.22, 14.03], [0.7, 8.18, 14.03], [0.01, 7.15, 15.8], [2.87, 11.24, 15.8], [3.57, 7.15, 15.8], [0.7, 11.24, 15.8], [0.01, 10.22, 17.57], [2.87, 8.18, 17.57], [3.57, 10.22, 17.57], [0.7, 8.18, 17.57], [0.01, 7.15, 19.34], [2.87, 11.24, 19.34], [3.57, 7.15, 19.34], [0.7, 11.24, 19.34], [0.01, 10.22, 21.11], [2.87, 8.18, 21.11], [3.57, 10.22, 21.11], [0.7, 8.18, 21.11], [0.01, 7.15, 22.88], [2.87, 11.24, 22.88], [3.57, 7.15, 22.88], [0.7, 11.24, 22.88], [5.72, 10.26, 24.63], [2.87, 8.21, 24.63], [3.55, 10.26, 24.71], [0.71, 8.23, 24.61], [5.71, 7.08, 26.23], [2.9, 11.22, 26.53], [3.55, 7.17, 26.41], [0.71, 11.26, 26.43], [0.16, 10.01, 28.08], [2.91, 7.98, 28.34], [3.62, 10.32, 28.42], [0.72, 7.95, 28.03], [5.18, 11.7, 41.05], [2.32, 1.48, 41.07], [2.32, 11.7, 38.4], [5.18, 1.48, 38.41], [5.18, 11.7, 35.65], [2.31, 1.48, 35.65], [2.68, 11.75, 33.09], [5.6, 1.32, 33.04], [4.85, 0.02, 29.68], [1.83, 1.44, 30.59], [5.18, 3.52, 41.05], [2.32, 5.57, 41.07], [2.32, 3.53, 38.4], [5.18, 5.57, 38.41], [5.18, 3.53, 35.65], [2.31, 5.57, 35.65], [2.7, 3.59, 33.08], [5.58, 5.6, 33.01], [4.8, 3.27, 30.7], [2.4, 5.12, 29.88], [5.18, 7.61, 41.05], [2.32, 9.66, 41.07], [2.32, 7.62, 38.4], [5.18, 9.66, 38.41], [5.18, 7.62, 35.65], [2.31, 9.66, 35.65], [2.7, 7.58, 32.69], [5.56, 9.82, 32.69], [5.63, 7.46, 30.07], [2.29, 10.33, 30.12]], "relaxed_positions_A": [[5.6, 3.88, 7.18], [2.74, 2.25, 7.18], [3.57, 4.13, 6.93], [0.71, 2.0, 6.93], [0.01, 0.99, 8.68], [2.87, 5.14, 8.68], [3.57, 1.03, 8.73], [0.71, 5.1, 8.73], [0.0, 4.08, 10.52], [2.87, 2.05, 10.52], [3.56, 4.1, 10.48], [0.7, 2.03, 10.48], [0.01, 1.02, 12.26], [2.87, 5.11, 12.26], [3.57, 1.02, 12.26], [0.7, 5.11, 12.26], [0.01, 4.09, 14.03], [2.87, 2.04, 14.03], [3.57, 4.09, 14.03], [0.7, 2.04, 14.03], [0.01, 1.02, 15.8], [2.87, 5.11, 15.8], [3.57, 1.02, 15.8], [0.7, 5.11, 15.8], [0.01, 4.09, 17.57], [2.87, 2.04, 17.57], [3.57, 4.09, 17.57], [0.7, 2.04, 17.57], [0.01, 1.02, 19.34], [2.87, 5.11, 19.34], [3.57, 1.02, 19.34], [0.7, 5.11, 19.34], [0.01, 4.09, 21.11], [2.87, 2.04, 21.11], [3.57, 4.09, 21.11], [0.7, 2.04, 21.11], [0.01, 1.02, 22.88], [2.87, 5.11, 22.88], [3.57, 1.02, 22.88], [0.7, 5.11, 22.88], [5.72, 4.0, 24.58], [2.86, 2.0, 24.67], [3.56, 4.05, 24.64], [0.69, 1.97, 24.74], [0.0, 1.06, 26.59], [2.9, 5.11, 26.38], [3.54, 1.04, 26.49], [0.74, 5.11, 26.23], [0.08, 4.49, 28.13], [2.84, 2.15, 28.22], [3.57, 4.23, 28.26], [0.44, 1.84, 28.72], [5.6, 10.01, 7.18], [2.74, 8.38, 7.18], [3.57, 10.26, 6.93], [0.71, 8.13, 6.93], [0.01, 7.13, 8.68], [2.87, 11.27, 8.68], [3.57, 7.16, 8.73], [0.71, 11.23, 8.73], [0.0, 10.21, 10.52], [2.87, 8.19, 10.52], [3.56, 10.23, 10.48], [0.7, 8.16, 10.48], [0.01, 7.15, 12.26], [2.87, 11.24, 12.26], [3.57, 7.15, 12.26], [0.7, 11.24, 12.26], [0.01, 10.22, 14.03], [2.87, 8.18, 14.03], [3.57, 10.22, 14.03], [0.7, 8.18, 14.03], [0.01, 7.15, 15.8], [2.87, 11.24, 15.8], [3.57, 7.15, 15.8], [0.7, 11.24, 15.8], [0.01, 10.22, 17.57], [2.87, 8.18, 17.57], [3.57, 10.22, 17.57], [0.7, 8.18, 17.57], [0.01, 7.15, 19.34], [2.87, 11.24, 19.34], [3.57, 7.15, 19.34], [0.7, 11.24, 19.34], [0.01, 10.22, 21.11], [2.87, 8.18, 21.11], [3.57, 10.22, 21.11], [0.7, 8.18, 21.11], [0.01, 7.15, 22.88], [2.87, 11.24, 22.88], [3.57, 7.15, 22.88], [0.7, 11.24, 22.88], [5.71, 10.27, 24.65], [2.86, 8.22, 24.63], [3.55, 10.27, 24.71], [0.7, 8.24, 24.59], [5.7, 7.12, 26.24], [2.87, 11.22, 26.54], [3.54, 7.17, 26.39], [0.69, 11.26, 26.44], [0.09, 10.05, 28.11], [2.88, 8.01, 28.29], [3.56, 10.25, 28.38], [0.68, 7.97, 28.05], [5.32, 11.68, 41.18], [2.45, 1.46, 41.2], [2.45, 11.68, 38.53], [5.31, 1.46, 38.54], [5.31, 11.68, 35.78], [2.45, 1.46, 35.78], [2.83, 11.72, 33.15], [5.72, 1.37, 33.14], [4.87, -0.01, 29.89], [1.87, 1.39, 30.6], [5.32, 3.5, 41.18], [2.45, 5.55, 41.2], [2.45, 3.51, 38.53], [5.31, 5.55, 38.54], [5.31, 3.51, 35.78], [2.45, 5.55, 35.78], [2.81, 3.58, 33.1], [5.68, 5.54, 33.05], [4.86, 3.19, 30.58], [2.48, 5.17, 29.81], [5.32, 7.59, 41.18], [2.45, 9.64, 41.2], [2.45, 7.6, 38.53], [5.31, 9.64, 38.54], [5.31, 7.59, 35.78], [2.45, 9.64, 35.78], [2.8, 7.56, 32.8], [5.67, 9.75, 32.82], [5.61, 7.47, 30.07], [2.27, 10.32, 30.09]], "largest_force_eV_per_A": 0.077}, "notes_on_the_results": {"warnings": ["The Fermi level has reached r²SCAN's own conduction band, whose carriers hold it back, so the barriers are less sure. The edges are read just behind the relaxed atoms.", "A negative barrier's size isn't reliable, since the edges were corrected after the charge had settled, and the k-mesh misses the band's extremum. It means that there is little or no barrier, and that the other is about the gap.", "In the joined cell, through much of the slab of LaMg, some distances between neighbours have changed by about 0.3 Å beyond any strain, so it may no longer have the structure that is named.", "The comparison with measurements had no search of the whole zone, and took every spin–orbit shift from r²SCAN, so it doesn't test how the edges of InN are found here."]}, "run_times": ["structure search with the learned potential PET-MAD and D3 (134 atoms): 264 s on 16 vCPUs (AMD EPYC).", "r²SCAN+rVV10 potentials and edges of a bulk crystal in our DFT code (4 atoms): 4 s on 16 vCPUs (AMD EPYC).", "HSE06 band edges of a bulk crystal in our DFT code (4 atoms): 6 s on 16 vCPUs (AMD EPYC).", "r²SCAN+rVV10 relaxation of a slab in our DFT code, 2 runs (104 to 134 atoms): 101 to 730 s each on 16 vCPUs (Intel Xeon).", "r²SCAN+rVV10 single point of a slab in our DFT code (134 atoms): 207 s on 60 vCPUs (AMD EPYC).", "r²SCAN+rVV10 single point of a slab in our DFT code (104 atoms): 137 s on 16 vCPUs (Intel Xeon).", "r²SCAN+rVV10 relaxation of a slab in our DFT code (30 atoms): 74 s on 16 vCPUs (AMD EPYC).", "r²SCAN+rVV10 single point of a slab in our DFT code (30 atoms): 177 s on 16 vCPUs (Intel Xeon).", "r²SCAN+rVV10 single point of a slab in our DFT code (134 atoms): 995 s on 32 vCPUs (Intel Xeon).", "r²SCAN+rVV10 single point of a slab in our DFT code (104 atoms): 145 s on 16 vCPUs (Intel Xeon).", "r²SCAN+rVV10 single point of a slab in our DFT code, 2 runs (30 atoms): 159 to 170 s each on 8 vCPUs (Intel Xeon).", "potentials and band edges of a bulk crystal in our DFT code, in r²SCAN+rVV10 (4 atoms): 5 s on 16 vCPUs (Intel Xeon).", "r²SCAN+rVV10 relaxation of a slab in our DFT code (30 atoms): 233 s on 8 vCPUs (Intel Xeon).", "HSE06 band edges of InN, at listed points and over the zone, in our DFT code (4 atoms): 10 s on 16 vCPUs (AMD EPYC).", "HSE06 band edges of InN over the zone, without and with spin–orbit coupling, each started from r²SCAN, in our DFT code (4 atoms): 100 s on 16 vCPUs (Intel Xeon)."]}